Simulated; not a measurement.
{"material": "Fddd Ag₂SeO₄(001) on R3m InSe(0001)", "family": "junctions of semiconductors and insulators", "design": {"substrate": "InSe R3m", "film": "Ag2SeO4", "fit": 1}, "method": "One abrupt interface between two stoichiometric slabs in vacuum, at 0 K, with the film strained to the substrate. Indices are on the axes of each space group's standard setting. Each crystal was relaxed beforehand in r²SCAN+rVV10 in VASP. The learned potential PET-MAD ranked its faces and endings, and with D3 chose the arrangement, and but for magnetic metals and some other magnets set the film's thinning and inner displacements and each slab's far face, which DFT holds as they are. r²SCAN+rVV10 in our DFT code (PAW, 480 eV, dipole correction) relaxed up to 6 Å on each side of the interface, and the same atoms of each slab alone, for up to three pairs of endings. The values are those of the pair with the highest work of separation less the cost of its two cuts, which is the potential's less what the bare slabs gain in DFT. Band edges are those of the unstrained bulk crystals in HSE06, plus any spin–orbit shift from r²SCAN in VASP, lined up by the atoms' potentials in each slab's middle, and followed to the interface along any field there.", "check_against_measurements": {"summary": "The valence offsets were compared with published measurements on 103 pairs, whatever face was measured, and the conduction offsets on 40, many of them derived from measured gaps. They were 0.91 and 0.93 eV off (root mean square). Half of the valence offsets were within 0.38 eV, but 19 missed by over 1 eV, and the worst by 3.9 eV. Sorted afterwards, those with a face that is said to be made neutral by a partly filled plane, or with a warning of a field, did no better than predicting no change, and those with a gap of over 6 eV were about 1.2 eV off. The work and the dipole are unchecked. About a fifth of the library was added after this comparison: most of its magnets, ordered alloys and semimetals, every crystal of over 24 atoms, and those with Pr, Nd or a noble gas.", "properties": {"valence offset": {"bar": "missed, with a mean error in a change of 0.92 eV, against a bar of 0.35 and 1.76 for predicting no change", "least_change_taken_as_resolved": "0.95 eV"}, "conduction offset": {"bar": "missed, with a mean error in a change of 0.70 eV, against a bar of 0.35 and 1.42 for predicting no change", "least_change_taken_as_resolved": "0.95 eV"}}}, "known_limit": "Our DFT code often warns that a k-mesh, which is shifted off Γ, lacks the crystal's symmetry. For 107 bulk crystals with that warning, the HSE06 gaps were within 0.1 eV of VASP's. Its effect on the slabs is untested.", "warnings": ["Nothing tests how far the two crystals would react in time, or whether this interface could be grown. Other faces, endings or oxygen contents can give very different values."], "caution": "Some of these results are doubtful; see the notes after them.", "substrate": {"formula": "InSe", "space_group": "R3m", "lattice_lengths_A": [4.022, 4.022, 25.297], "face": "(0001)", "cells_in_the_ending": 1, "outer_planes_before_relaxing": "Se, In at 1.3 Å", "on_the_relaxed_bare_face": "each element's outermost atom lies at a depth of 0.0 Å for Se and 1.3 Å for In", "hse06_gap_eV": 1.12, "r2scan_rvv10_gap_without_spin_orbit_coupling_eV": 0.8, "spin_orbit_coupling_included": true, "bare_ionisation_energy_eV": 5.68, "bare_electron_affinity_eV": 4.56}, "film": {"formula": "Ag2SeO4", "space_group": "Fddd", "lattice_lengths_A": [5.957, 10.39, 12.924], "face": "(001)", "cells_in_the_ending": 1, "outer_planes_before_relaxing": "O₂, Ag₂Se at 1.0 Å, O₂ at 1.9 Å", "on_the_relaxed_bare_face": "each element's outermost atom lies at a depth of 0.0 Å for O, 0.9 Å for Se and 0.9 Å for Ag", "note": "The lattice lengths are the unstrained crystal's, and the bare levels the strained film's.", "hse06_gap_eV": 2.03, "r2scan_rvv10_gap_without_spin_orbit_coupling_eV": 0.72, "spin_orbit_coupling_included": true, "bare_ionisation_energy_eV": 7.06, "bare_electron_affinity_eV": 5.03}, "fit": "3 cells of Ag₂SeO₄(001) on 7 of InSe(0001), with [3-10] along [41-50], in 98.1 Å² and 231 atoms; the film is strained by +3.1% and +2.4% in the plane and −2.4% along its normal", "values": {"valence_offset_eV": -0.65, "conduction_offset_eV": 0.26, "work_of_separation_J_per_m2": 0.34, "shortest_distance_across_A": 2.93, "interface_dipole_eV": 0.73, "alignment": "straddling (type I), with the lower conduction edge in InSe and the higher valence edge in InSe"}, "standard_errors": {}, "definitions": {"valence_offset_eV": "The film's valence edge less the substrate's.", "conduction_offset_eV": "The film's conduction edge less the substrate's.", "work_of_separation_J_per_m2": "The energy to part the interface into two relaxed slabs, with the film still strained.", "shortest_distance_across_A": "The shortest distance between an atom of the substrate and one of the film.", "interface_dipole_eV": "How far joining raises the film's levels against the substrate's, from where a common vacuum level puts them."}, "search": ["the learned potential PET-MAD, with D3's dispersion, relaxed 32 placings, and has a work of separation of 0.30 J/m² for this one", "InSe ends, before relaxing and in one cell of its face, in Se, In at 1.3 Å", "Ag₂SeO₄ ends, before relaxing and in one cell of its face, in O₂, Ag₂Se at 1.0 Å, O₂ at 1.9 Å"], "other_endings": [], "bonding": "shortest distance across 2.93 Å (O–Se, the film's atom first); contacts within 1.17 times their covalent radii and 0.7 Å of both atoms' shortest: Ag–Se 2.0 per nm² at 3.01–3.05 Å", "structure": {"cell_A": [[-2.011, 10.449, 0.0], [-8.044, -6.966, 0.0], [0.0, 0.0, 60.48]], "symbols": "Se In In Se Se In In Se Se In In Se Se In In Se Se In In Se Se In In Se Se In In Se Se In In Se Se In In Se Se In In Se Se In In Se Se In In Se Se In In Se Se In In Se Se In In Se Se In In Se Se In In Se Se In In Se Se In In Se Se In In Se Se In In Se O O Ag Ag Se O O O O Ag Ag Se O O O O Ag Ag Se O O O O Ag Ag Se O O O O Ag Ag Se O O O O Ag Ag Se O O O O Ag Ag Se O O O O Ag Ag Se O O O O Ag Ag Se O O O O Ag Ag Se O O O O Ag Ag Se O O O O Ag Ag Se O O O O Ag Ag Se O O O O Ag Ag Se O O O O Ag Ag Se O O O O Ag Ag Se O O O O Ag Ag Se O O O O Ag Ag Se O O O O Ag Ag Se O O O O Ag Ag Se O O O O Ag Ag Se O O", "substrate_atoms": 84, "positions_from_the_learned_potential_A": [[-4.02, 0.01, 7.6], [-6.03, -1.15, 8.87], [-6.03, -1.16, 11.67], [-4.02, 6.97, 12.94], [-6.03, -1.16, 16.04], [-4.02, -2.32, 17.31], [-4.02, -2.32, 20.1], [-6.03, -1.16, 21.37], [-4.02, -2.32, 24.48], [-6.03, -3.49, 25.72], [-8.04, 0.02, 28.58], [-4.11, -2.33, 29.82], [-6.03, 3.49, 7.6], [-8.04, 2.33, 8.87], [-8.04, 2.32, 11.67], [-4.02, 0.0, 12.94], [-8.04, 2.32, 16.04], [-6.03, 1.16, 17.31], [-6.03, 1.16, 20.1], [-8.04, 2.32, 21.37], [-6.03, 1.16, 24.48], [-8.04, 0.01, 25.77], [-2.02, 10.43, 28.51], [-5.98, 1.13, 29.85], [-2.01, 3.49, 7.6], [-4.02, 2.33, 8.87], [-4.02, 2.32, 11.67], [-0.0, 0.0, 12.94], [-4.02, 2.32, 16.04], [-2.01, 1.16, 17.31], [-2.01, 1.16, 20.1], [-4.02, 2.32, 21.37], [-2.01, 1.16, 24.48], [-4.03, -0.01, 25.72], [-6.03, 3.5, 28.67], [-2.05, 1.17, 29.63], [-4.02, 6.97, 7.6], [-6.03, 5.81, 8.87], [-6.03, 5.81, 11.67], [-2.01, 3.48, 12.94], [-6.03, 5.81, 16.04], [-4.02, 4.64, 17.31], [-4.02, 4.64, 20.1], [-6.03, 5.81, 21.37], [-4.02, 4.64, 24.48], [-6.03, 3.49, 25.8], [-6.02, -3.54, 28.48], [-3.95, 4.63, 29.89], [-6.03, -3.48, 7.6], [-8.04, -4.64, 8.87], [-8.04, -4.64, 11.67], [-6.03, 3.48, 12.94], [-8.04, -4.64, 16.04], [-8.04, 4.64, 17.31], [-8.04, 4.64, 20.1], [-8.04, -4.64, 21.37], [-8.04, 4.64, 24.48], [-10.05, 3.48, 25.73], [-2.04, 3.49, 28.45], [-8.12, 4.65, 29.84], [-8.04, 0.01, 7.6], [-2.01, 5.81, 8.87], [-2.01, 5.81, 11.67], [-6.03, -3.48, 12.94], [-2.01, 5.81, 16.04], [-8.04, -2.32, 17.31], [-8.04, -2.32, 20.1], [-2.01, 5.81, 21.37], [-8.04, -2.32, 24.48], [-2.02, 3.49, 25.71], [-4.03, 6.97, 28.63], [-8.04, -2.37, 29.64], [-8.04, -6.96, 7.6], [-2.01, -1.15, 8.87], [-2.01, -1.16, 11.67], [-8.04, 0.0, 12.94], [-2.01, -1.16, 16.04], [-2.01, 8.13, 17.31], [-2.01, 8.13, 20.1], [-2.01, -1.16, 21.37], [-2.01, 8.13, 24.48], [-4.02, 6.97, 25.78], [-4.06, -0.05, 28.48], [-2.0, 8.15, 29.87], [-4.75, -3.59, 52.88], [-3.52, 8.19, 52.87], [-4.7, 5.99, 51.92], [-3.56, -1.38, 51.92], [-2.12, 8.11, 51.99], [-4.28, 0.9, 51.07], [-3.97, 3.7, 51.07], [-2.79, -1.59, 49.69], [-5.46, 6.18, 49.69], [-4.57, 3.9, 48.8], [-3.68, 0.71, 48.8], [-5.13, 7.53, 48.76], [-4.45, -2.63, 47.82], [-3.81, 7.24, 47.82], [-4.8, 4.33, 46.51], [-3.44, 0.27, 46.52], [-4.65, -2.28, 45.57], [-3.6, 6.85, 45.58], [-2.11, -0.03, 45.56], [-2.45, -1.35, 44.61], [-5.8, 5.93, 44.6], [-2.78, 6.52, 43.43], [-5.47, -1.93, 43.42], [-6.62, 6.27, 42.45], [-3.65, 8.76, 42.45], [-3.12, 5.2, 42.46], [-4.45, 5.49, 41.51], [-3.81, -0.89, 41.51], [-4.8, -3.8, 40.2], [-3.44, 8.39, 40.21], [-4.65, 5.85, 39.26], [-3.6, -1.28, 39.27], [-2.11, 8.1, 39.25], [-4.46, 0.97, 38.3], [-3.78, 3.61, 38.29], [-2.78, -1.61, 37.12], [-5.47, 6.2, 37.11], [-4.61, 3.96, 36.15], [-3.63, 0.67, 36.13], [-5.13, 7.52, 36.15], [-4.44, -2.66, 35.19], [-3.79, 7.23, 35.23], [-4.76, 4.44, 33.91], [-3.46, 0.07, 33.89], [-4.55, -2.19, 32.83], [-3.54, 7.18, 32.91], [-2.02, 0.02, 33.05], [-2.24, -1.14, 31.88], [-5.88, 6.0, 32.07], [-8.77, 1.05, 52.88], [-5.53, 2.39, 52.87], [-6.71, 0.19, 51.92], [-7.59, 3.27, 51.92], [-4.13, 2.3, 51.99], [-6.29, -4.91, 51.07], [-5.98, -2.11, 51.07], [-6.81, 3.06, 49.69], [-7.47, 0.38, 49.69], [-6.58, -1.91, 48.8], [-7.7, 5.35, 48.8], [-7.14, 1.72, 48.76], [-8.47, 2.01, 47.82], [-5.82, 1.44, 47.82], [-6.82, -1.47, 46.51], [-7.46, 4.91, 46.52], [-8.67, 2.37, 45.57], [-5.61, 1.04, 45.58], [-6.13, 4.62, 45.56], [-6.48, 3.3, 44.61], [-7.81, 0.13, 44.6], [-4.79, 0.71, 43.43], [-9.49, 2.72, 43.42], [-8.63, 0.47, 42.45], [-5.66, 2.96, 42.45], [-5.13, -0.61, 42.46], [-6.46, -0.31, 41.51], [-7.83, 3.76, 41.51], [-8.83, 0.85, 40.2], [-5.45, 2.59, 40.21], [-6.66, 0.04, 39.26], [-7.62, 3.37, 39.27], [-4.12, 2.3, 39.25], [-6.48, -4.83, 38.3], [-5.8, -2.2, 38.29], [-6.8, 3.03, 37.12], [-7.48, 0.39, 37.11], [-6.61, -1.91, 36.13], [-7.66, 5.26, 36.16], [-7.13, 1.71, 36.15], [-8.45, 2.02, 35.21], [-5.79, 1.45, 35.2], [-6.78, -1.32, 33.9], [-7.5, 4.85, 33.89], [-8.75, 2.07, 32.87], [-5.65, 0.96, 32.85], [-6.13, 4.63, 32.98], [-6.35, 3.24, 32.1], [-7.94, -0.05, 31.91], [-2.74, 2.22, 52.88], [-7.54, -3.42, 52.87], [-0.68, 1.35, 51.92], [-1.55, 4.43, 51.92], [-6.14, -3.5, 51.99], [-2.27, 6.7, 51.07], [-1.96, 9.51, 51.07], [-8.82, -2.75, 49.69], [-1.43, 1.54, 49.69], [-2.56, 9.7, 48.8], [-1.67, 6.51, 48.8], [-1.11, 2.88, 48.76], [-2.44, 3.17, 47.82], [-7.83, -4.37, 47.82], [-0.78, -0.31, 46.51], [-1.42, 6.07, 46.52], [-2.64, 3.53, 45.57], [-7.62, -4.76, 45.58], [-8.15, -1.19, 45.56], [-8.49, -2.51, 44.61], [-1.77, 1.29, 44.6], [-6.8, -5.09, 43.43], [-3.46, 3.88, 43.42], [-2.59, 1.63, 42.45], [-7.67, -2.85, 42.45], [-9.15, 4.04, 42.46], [-0.42, 0.85, 41.51], [-1.79, 4.92, 41.51], [-2.79, 2.01, 40.2], [-7.46, -3.22, 40.21], [-0.63, 1.21, 39.26], [-1.58, 4.53, 39.27], [-6.13, -3.51, 39.25], [-2.45, 6.78, 38.3], [-9.82, 2.45, 38.29], [-8.81, -2.77, 37.12], [-1.45, 1.56, 37.11], [-2.57, 9.78, 36.18], [-1.63, 6.41, 36.19], [-1.11, 2.88, 36.16], [-2.45, 3.17, 35.24], [-7.8, -4.38, 35.25], [-0.7, -0.5, 33.93], [-1.49, 6.29, 33.93], [-2.85, 3.61, 32.87], [-7.41, -4.75, 32.89], [-8.22, -1.21, 33.06], [-8.62, -2.72, 32.51], [-1.65, 1.55, 32.53]], "relaxed_positions_A": [[-4.02, 0.01, 7.6], [-6.03, -1.15, 8.87], [-6.03, -1.16, 11.67], [-4.02, 6.97, 12.94], [-6.03, -1.16, 16.04], [-4.02, -2.32, 17.31], [-4.02, -2.32, 20.1], [-6.03, -1.16, 21.37], [-4.02, -2.32, 24.48], [-6.03, -3.49, 25.71], [-8.04, 0.03, 28.59], [-4.11, -2.33, 29.83], [-6.03, 3.49, 7.6], [-8.04, 2.33, 8.87], [-8.04, 2.32, 11.67], [-4.02, 0.0, 12.94], [-8.04, 2.32, 16.04], [-6.03, 1.16, 17.31], [-6.03, 1.16, 20.1], [-8.04, 2.32, 21.37], [-6.03, 1.16, 24.48], [-8.04, 0.01, 25.77], [-2.02, 10.43, 28.51], [-5.97, 1.13, 29.86], [-2.01, 3.49, 7.6], [-4.02, 2.33, 8.87], [-4.02, 2.32, 11.67], [0.0, 0.0, 12.94], [-4.02, 2.32, 16.04], [-2.01, 1.16, 17.31], [-2.01, 1.16, 20.1], [-4.02, 2.32, 21.37], [-2.01, 1.16, 24.48], [-4.03, -0.01, 25.72], [-6.02, 3.5, 28.67], [-2.05, 1.17, 29.63], [-4.02, 6.97, 7.6], [-6.03, 5.81, 8.87], [-6.03, 5.81, 11.67], [-2.01, 3.48, 12.94], [-6.03, 5.81, 16.04], [-4.02, 4.64, 17.31], [-4.02, 4.64, 20.1], [-6.03, 5.81, 21.37], [-4.02, 4.64, 24.48], [-6.03, 3.49, 25.8], [-6.02, -3.54, 28.47], [-3.94, 4.63, 29.9], [-6.03, -3.48, 7.6], [-8.04, -4.64, 8.87], [-8.04, -4.64, 11.67], [-6.03, 3.48, 12.94], [-8.04, -4.64, 16.04], [-8.04, 4.64, 17.31], [-8.04, 4.64, 20.1], [-8.04, -4.64, 21.37], [-8.04, 4.64, 24.48], [-10.05, 3.48, 25.73], [-2.04, 3.5, 28.44], [-8.12, 4.66, 29.84], [-8.04, 0.01, 7.6], [-2.01, 5.81, 8.87], [-2.01, 5.81, 11.67], [-6.03, -3.48, 12.94], [-2.01, 5.81, 16.04], [-8.04, -2.32, 17.31], [-8.04, -2.32, 20.1], [-2.01, 5.81, 21.37], [-8.04, -2.32, 24.48], [-2.02, 3.49, 25.7], [-4.03, 6.97, 28.63], [-8.03, -2.36, 29.63], [-8.04, -6.96, 7.6], [-2.01, -1.15, 8.87], [-2.01, -1.16, 11.67], [-8.04, 0.0, 12.94], [-2.01, -1.16, 16.04], [-2.01, 8.13, 17.31], [-2.01, 8.13, 20.1], [-2.01, -1.16, 21.37], [-2.01, 8.13, 24.48], [-4.02, 6.97, 25.78], [-4.05, -0.05, 28.48], [-2.01, 8.15, 29.88], [-4.75, -3.59, 52.85], [-3.52, 8.19, 52.84], [-4.7, 5.99, 51.89], [-3.56, -1.38, 51.89], [-2.12, 8.1, 51.97], [-4.28, 0.9, 51.05], [-3.97, 3.7, 51.04], [-2.79, -1.59, 49.66], [-5.45, 6.18, 49.66], [-4.57, 3.89, 48.77], [-3.68, 0.71, 48.77], [-5.13, 7.52, 48.73], [-4.45, -2.64, 47.79], [-3.8, 7.24, 47.79], [-4.8, 4.33, 46.48], [-3.43, 0.26, 46.49], [-4.65, -2.28, 45.54], [-3.59, 6.85, 45.55], [-2.11, -0.03, 45.54], [-2.45, -1.35, 44.58], [-5.79, 5.93, 44.57], [-2.78, 6.51, 43.4], [-5.47, -1.93, 43.39], [-6.61, 6.27, 42.42], [-3.65, 8.76, 42.43], [-3.12, 5.2, 42.44], [-4.45, 5.49, 41.49], [-3.8, -0.89, 41.48], [-4.8, -3.8, 40.18], [-3.43, 8.39, 40.18], [-4.65, 5.85, 39.24], [-3.59, -1.28, 39.24], [-2.11, 8.1, 39.23], [-4.46, 0.97, 38.27], [-3.78, 3.61, 38.26], [-2.78, -1.61, 37.09], [-5.47, 6.2, 37.08], [-4.61, 3.95, 36.14], [-3.63, 0.66, 36.12], [-5.13, 7.52, 36.13], [-4.44, -2.66, 35.17], [-3.8, 7.24, 35.2], [-4.76, 4.45, 33.9], [-3.46, 0.06, 33.88], [-4.55, -2.2, 32.84], [-3.58, 7.14, 32.88], [-2.01, 0.01, 33.04], [-2.24, -1.14, 31.87], [-5.88, 6.0, 32.05], [-8.77, 1.05, 52.85], [-5.53, 2.38, 52.84], [-6.71, 0.18, 51.89], [-7.58, 3.26, 51.89], [-4.13, 2.3, 51.97], [-6.29, -4.91, 51.05], [-5.98, -2.11, 51.04], [-6.81, 3.06, 49.66], [-7.47, 0.38, 49.66], [-6.58, -1.91, 48.77], [-7.7, 5.35, 48.77], [-7.14, 1.72, 48.73], [-8.47, 2.01, 47.79], [-5.82, 1.43, 47.79], [-6.81, -1.48, 46.48], [-7.46, 4.91, 46.49], [-8.67, 2.36, 45.54], [-5.6, 1.04, 45.55], [-6.13, 4.62, 45.54], [-6.47, 3.29, 44.58], [-7.81, 0.13, 44.57], [-4.79, 0.71, 43.4], [-9.49, 2.71, 43.39], [-8.63, 0.46, 42.42], [-5.66, 2.96, 42.43], [-5.13, -0.61, 42.44], [-6.46, -0.31, 41.49], [-7.83, 3.76, 41.48], [-8.82, 0.85, 40.18], [-5.44, 2.59, 40.18], [-6.66, 0.04, 39.24], [-7.62, 3.36, 39.24], [-4.12, 2.29, 39.23], [-6.47, -4.83, 38.27], [-5.79, -2.2, 38.26], [-6.8, 3.03, 37.09], [-7.48, 0.39, 37.08], [-6.62, -1.9, 36.12], [-7.66, 5.26, 36.14], [-7.12, 1.71, 36.13], [-8.44, 2.01, 35.18], [-5.79, 1.45, 35.18], [-6.78, -1.31, 33.9], [-7.5, 4.86, 33.88], [-8.71, 2.1, 32.85], [-5.65, 0.98, 32.85], [-6.13, 4.63, 32.97], [-6.36, 3.24, 32.1], [-7.94, -0.05, 31.9], [-2.73, 2.21, 52.85], [-7.54, -3.42, 52.84], [-0.67, 1.35, 51.89], [-1.55, 4.42, 51.89], [-6.14, -3.51, 51.97], [-2.27, 6.7, 51.05], [-1.96, 9.5, 51.04], [-8.82, -2.75, 49.66], [-1.43, 1.54, 49.66], [-2.56, 9.7, 48.77], [-1.67, 6.51, 48.77], [-1.11, 2.88, 48.73], [-2.43, 3.17, 47.79], [-7.83, -4.37, 47.79], [-0.78, -0.31, 46.48], [-1.42, 6.07, 46.49], [-2.64, 3.53, 45.54], [-7.62, -4.76, 45.55], [-8.14, -1.19, 45.54], [-8.48, -2.51, 44.58], [-1.77, 1.29, 44.57], [-6.8, -5.1, 43.4], [-3.46, 3.88, 43.39], [-2.59, 1.63, 42.42], [-7.67, -2.85, 42.43], [-9.15, 4.04, 42.44], [-0.42, 0.85, 41.49], [-1.79, 4.92, 41.48], [-2.79, 2.01, 40.18], [-7.46, -3.22, 40.18], [-0.62, 1.2, 39.24], [-1.58, 4.53, 39.24], [-6.13, -3.51, 39.23], [-2.45, 6.78, 38.27], [-9.82, 2.45, 38.26], [-8.81, -2.77, 37.09], [-1.45, 1.55, 37.08], [-2.57, 9.77, 36.16], [-1.63, 6.41, 36.17], [-1.11, 2.88, 36.13], [-2.44, 3.16, 35.21], [-7.8, -4.37, 35.22], [-0.7, -0.49, 33.92], [-1.49, 6.29, 33.91], [-2.85, 3.62, 32.87], [-7.42, -4.77, 32.88], [-8.21, -1.21, 33.05], [-8.61, -2.71, 32.48], [-1.66, 1.54, 32.51]], "largest_force_eV_per_A": 0.036}, "notes_on_the_results": {"warnings": ["In the joined cell, through much of the slab of Ag₂SeO₄, some distances between neighbours have changed by about 0.3 Å beyond any strain, so it may no longer have the structure that is named."]}, "run_times": ["structure search with the learned potential PET-MAD and D3 (231 atoms): 638 s on 16 vCPUs (AMD EPYC).", "r²SCAN+rVV10 potentials and edges of a bulk crystal in our DFT code, 2 runs (4 to 14 atoms): 7 to 8 s each on 16 vCPUs (AMD EPYC, Intel Xeon).", "HSE06 band edges of a bulk crystal in our DFT code, 2 runs (4 to 14 atoms): 13 to 20 s each on 16 vCPUs (AMD EPYC).", "r²SCAN+rVV10 relaxation of a slab in our DFT code, 3 runs (84 to 231 atoms): 98 to 902 s each on 16 vCPUs (AMD EPYC, Intel Xeon).", "r²SCAN+rVV10 single point of a slab in our DFT code, 3 runs (84 to 231 atoms): 90 to 420 s each on 16 vCPUs (Intel Xeon)."]}